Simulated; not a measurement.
{"property": "local vibrational modes of a defect", "host": "zinc-blende InP", "formula": "InP", "defect": "Si on a site of In paired with a vacancy of In", "symbol": "Si_In–v_In", "charge": "-2", "space_group_of_the_host": "F-43m", "series": ["Local modes of Si on a site of In paired with another defect, in zinc-blende InP", "Local modes of Si_In–v_In in zinc-blende InP, by charge", "Local modes of Si_In–v_In(-2) across hosts"], "method": "Every value is calculated by DFT, and not measured, in the plane-wave PAW program VASP 6.6.1, and is in the meta-GGA r²SCAN unless it's under another method's name. The cell has 64 sites, on the lattice of r²SCAN in our DFT code, with a shifted 2×2×2 k-mesh, a cutoff of 500 eV and the PAW files In_d, P_GW and Si. Its charge has a uniform background, and its forces no correction for that. Each run began with a rough one in PBEsol, from neutral atoms, whose mismatch in charge can set off a BRMIX warning there. The form and spin that it starts from were the lowest at this charge in HSE06, in a search of many sites, shapes and spins in our DFT code, on an earlier build, in which this charge is stable for some Fermi levels. That leaves out states whose carrier spreads into the host's bands. Such a search misses a lower form in about 4% of cases. r²SCAN relaxed that start, and moved the light atom (Si#1) by ±0.02 Å along three axes. The other force constants began as the perfect supercell's in r²SCAN, with guessed springs for new bonds. Those that a local mode needs were then calculated, by further moves along it, until at least 95% of it lay along calculated moves. That analysis is by our own code. To compare methods, r²SCAN, the screened hybrid HSE06 and the GGAs PBEsol and RPBE were each set to relax the defect in a cell of 64 sites with one k-point, and to move it there along the highest of those modes, up to three (only the highest of a degenerate set), allowing for a small change in their shape. All keep that one lattice. Each method's own would change its values. There is no dispersion term, spin–orbit coupling, temperature or zero-point expansion of the lattice.", "lab_check": "For modes of heavier atoms, r²SCAN passed a check against 45 measured lines in semiconductors, with none in an oxide. It found no mode for one. Its harmonic values of the rest were 2.0% off on average and 9% at worst, and its changes between defects in one host were 8% off, with the right sign in 269 of the 270 that were over 3%. HSE06 was about 2% off, and PBEsol and RPBE 3 to 4% too low. Over both H and heavier atoms, 45 isotope shifts were 4.6% off. Most of the measured lines were read in abstracts, reviews and tables, and no mode in a gap of the host's bands was among them.", "known_error": "No larger cell was tried in this host. In silicon, a cell of this size with this k-mesh mostly gave wavenumbers up to 3% lower than one of 216 sites, and another structure for H beside Pt or Ag. Harder PAW files at 950 eV changed 115 defects' modes by 0.5% on average and 7% at most. Moving every atom changed three defects' by at most 0.2%. A mode near a band's edge can count as local in one cell and not in another, and one can be missed if it's weakly localised, above all in a gap, or if it lies mostly on a displaced neighbour. Under 1,000 cm⁻¹ HSE06's values, which come from its forces, are now and then rough. ", "definitions": "A local mode here lies outside the perfect crystal's phonon bands (over 1% above their top, or in a gap and 2.5% clear of them), and has at least 30% of its kinetic energy on the light atoms and their neighbours. The defect's other atoms may have modes of their own, which are given apart, and only where they were calculated and lie over 2% above the bands. The point group is that of the atoms within about 3 Å of the defect, to 0.05 Å. Modes that it makes degenerate are given as one, at their mean, since the cell's shape and its k-points can split them, and can lower the point group too. Wavenumbers are harmonic unless they're called anharmonic, and are for each element's commonest isotope. Whether a mode shows in infrared absorption or Raman scattering isn't calculated. A light atom's force constants and own wavenumbers are with every other atom held, along its three principal axes, and aren't lines of a spectrum. Its quartiles are those of the wavenumbers among which its kinetic energy along that axis is shared once all atoms move. Inside the host's bands these are rough, since they rest mostly on the perfect crystal's force constants, and are no sharp lines. A small v is a vacancy.", "notes": ["It may have further local modes, whose calculation didn't settle."], "structure_in_r²SCAN": {"shape": "One Si lies on a 4-fold site of In, with 4 P at 2.25 to 2.34 Å. A 4-fold site of In is empty, 4.18 Å from the Si.", "point_group": "Cs", "atoms_Å": {"Si#1": "0.000 0.000 0.000", "P#2": "1.385 -1.109 -1.383", "P#3": "-1.375 -1.273 1.376", "P#4": "1.327 1.396 1.326", "P#5": "-1.327 1.395 -1.328", "In#6": "0.036 -2.753 -2.849", "In#7": "2.850 -2.754 -0.035"}, "largest_force_left_eV/Å": 0.009}, "electrons_in_r²SCAN": {"net_spin_μB": 0, "least_gap_within_one_spin_at_the_k_point_eV": 1.53, "energies_of_other_net_spins_above_it_unrelaxed_with_64_sites_and_one_k_point_eV": {"2 μB": 1.6}}, "top_of_the_host's_phonon_bands_in_r²SCAN": "341 cm⁻¹, from the force constants of a perfect cell of 216 sites. Those lack the long-range field of the longest longitudinal optical waves, which may lie higher, or in a gap. Without that field a gap among the optical bands can also close, and a mode in it then isn't listed.", "local_modes": [{"r²SCAN_wavenumber_cm⁻¹": 443, "degeneracy": 1, "lies": "30% above the host's phonon bands", "motion": "It mainly stretches P#2–Si#1.", "shares_of_its_kinetic_energy": {"Si#1": 0.61, "P#2": 0.31, "P#3": 0.04}, "moves_for_a_longest_of_1": {"Si#1": "-0.66 0.34 0.66", "P#2": "0.40 -0.38 -0.40", "P#3": "0.17 0.06 -0.17", "P#4": "0.04 -0.07 -0.09", "P#5": "0.09 -0.07 -0.04"}, "changes_of_bonds_with_those_moves": {"Si#1–P#2": 1.67, "Si#1–P#3": -0.83, "Si#1–P#5": -0.27, "Si#1–P#4": -0.27}, "direction_of_Si#1's_move": "15° from a ⟨111⟩ direction", "isotopes_in_r²SCAN": [{"change": "³⁰Si in place of ²⁸Si at Si#1", "wavenumber_cm⁻¹": 434, "shift_cm⁻¹": -9.0}], "by_method_with_64_sites_and_one_k_point_cm⁻¹": {"r²SCAN": 447, "HSE06": 454, "PBEsol": 434, "RPBE": 444}, "methods'_range_as_%_of_their_mean": 4.6}, {"r²SCAN_wavenumber_cm⁻¹": 393, "degeneracy": 1, "lies": "15% above the host's phonon bands", "shares_of_its_kinetic_energy": {"Si#1": 0.57, "P#3": 0.2, "P#5": 0.1, "P#4": 0.08}, "moves_for_a_longest_of_1": {"Si#1": "0.24 0.93 -0.27", "P#2": "0.06 -0.13 -0.05", "P#3": "-0.31 -0.34 0.32", "P#4": "-0.17 -0.29 -0.12", "P#5": "0.14 -0.31 0.18"}, "changes_of_bonds_with_those_moves": {"Si#1–P#2": 0.28, "Si#1–P#3": 1.37, "Si#1–P#5": -0.94, "Si#1–P#4": -0.88}, "direction_of_Si#1's_move": "21° from a ⟨100⟩ direction", "isotopes_in_r²SCAN": [{"change": "³⁰Si in place of ²⁸Si at Si#1", "wavenumber_cm⁻¹": 385, "shift_cm⁻¹": -7.5}], "by_method_with_64_sites_and_one_k_point_cm⁻¹": {"r²SCAN": 396, "HSE06": 404, "PBEsol": 386, "RPBE": 397}, "methods'_range_as_%_of_their_mean": 4.8}, {"r²SCAN_wavenumber_cm⁻¹": 387, "degeneracy": 1, "lies": "13% above the host's phonon bands", "shares_of_its_kinetic_energy": {"Si#1": 0.59, "P#4": 0.17, "P#5": 0.16, "P#2": 0.03}, "moves_for_a_longest_of_1": {"Si#1": "-0.71 -0.02 -0.70", "P#2": "0.14 0.00 0.14", "P#3": "0.12 0.01 0.10", "P#4": "0.31 0.23 0.33", "P#5": "0.32 -0.22 0.31"}, "changes_of_bonds_with_those_moves": {"Si#1–P#5": -1.28, "Si#1–P#4": 1.32}, "direction_of_Si#1's_move": "1° from a ⟨110⟩ direction", "isotopes_in_r²SCAN": [{"change": "³⁰Si in place of ²⁸Si at Si#1", "wavenumber_cm⁻¹": 379, "shift_cm⁻¹": -7.6}], "by_method_with_64_sites_and_one_k_point_cm⁻¹": {"r²SCAN": 390, "HSE06": 397, "PBEsol": 379, "RPBE": 393}, "methods'_range_as_%_of_their_mean": 4.6}, {"r²SCAN_wavenumber_cm⁻¹": 238, "degeneracy": 1, "lies": "in the gap between the host's phonon bands, from 179 to 295 cm⁻¹", "motion": "It's mostly a motion of other atoms, with under a tenth of its kinetic energy on Si#1.", "shares_of_its_kinetic_energy": {"P#2": 0.47, "In#6": 0.06, "In#7": 0.06, "P#4": 0.06, "P#5": 0.06, "Si#1": 0.05, "P#3": 0.04}, "moves_for_a_longest_of_1": {"Si#1": "-0.24 0.13 0.22", "P#2": "0.25 0.94 -0.22", "P#3": "-0.15 -0.19 0.14", "P#4": "-0.21 0.08 0.28", "P#5": "-0.28 0.09 0.18", "In#6": "-0.10 -0.14 -0.08", "In#7": "0.08 -0.14 0.10"}, "changes_of_bonds_with_those_moves": {"Si#1–P#2": 0.18}, "isotopes_in_r²SCAN": [{"change": "³⁰Si in place of ²⁸Si at Si#1", "wavenumber_cm⁻¹": 237, "shift_cm⁻¹": -0.5}]}, {"r²SCAN_wavenumber_cm⁻¹": 204, "degeneracy": 1, "lies": "in the gap between the host's phonon bands, from 179 to 295 cm⁻¹", "shares_of_its_kinetic_energy": {"Si#1": 0.27, "P#3": 0.16, "P#5": 0.15, "P#4": 0.1, "P#2": 0.03}, "moves_for_a_longest_of_1": {"Si#1": "-0.03 -0.98 0.21", "P#2": "0.25 -0.11 -0.19", "P#3": "-0.23 -0.64 0.28", "P#4": "-0.23 -0.54 -0.02", "P#5": "0.16 -0.57 0.38", "In#6": "0.00 0.08 0.04", "In#7": "-0.06 0.10 -0.01"}, "direction_of_Si#1's_move": "12° from a ⟨100⟩ direction", "isotopes_in_r²SCAN": [{"change": "³⁰Si in place of ²⁸Si at Si#1", "wavenumber_cm⁻¹": 202, "shift_cm⁻¹": -2.0}]}, {"r²SCAN_wavenumber_cm⁻¹": 202, "degeneracy": 1, "lies": "in the gap between the host's phonon bands, from 179 to 295 cm⁻¹", "shares_of_its_kinetic_energy": {"Si#1": 0.27, "P#4": 0.21, "P#5": 0.16, "P#3": 0.03, "P#2": 0.03}, "moves_for_a_longest_of_1": {"Si#1": "-0.71 -0.13 -0.70", "P#2": "-0.18 -0.03 -0.24", "P#3": "-0.25 -0.08 -0.20", "P#4": "-0.58 -0.37 -0.49", "P#5": "-0.46 0.23 -0.51", "In#6": "0.03 0.09 0.09", "In#7": "0.08 -0.06 0.03"}, "direction_of_Si#1's_move": "7° from a ⟨110⟩ direction", "isotopes_in_r²SCAN": [{"change": "³⁰Si in place of ²⁸Si at Si#1", "wavenumber_cm⁻¹": 200, "shift_cm⁻¹": -1.9}]}], "light_atoms_in_r²SCAN": [{"atom": "Si#1", "neighbours_Å": {"P#2": 2.25, "P#3": 2.325, "P#5": 2.339, "P#4": 2.339}, "principal_axes": [{"axis": "-0.66 0.34 0.66", "force_constant_eV/Å²": 13.6, "own_wavenumber_cm⁻¹": 364, "quartiles_cm⁻¹": [170, 440, 440]}, {"axis": "-0.23 -0.94 0.25", "force_constant_eV/Å²": 10.8, "own_wavenumber_cm⁻¹": 324, "quartiles_cm⁻¹": [200, 390, 390]}, {"axis": "0.71 0.01 0.70", "force_constant_eV/Å²": 10.6, "own_wavenumber_cm⁻¹": 321, "quartiles_cm⁻¹": [200, 390, 390]}]}], "bonds_by_method_with_64_sites_and_one_k_point_Å": {"mean from Si#1 to P#2, P#3, P#5 and P#4": {"r²SCAN": 2.311, "HSE06": 2.312, "PBEsol": 2.32, "RPBE": 2.31}}, "host_crystal": {"primitive_cell_Å": ["2.9534 -2.9534 0.0000", "-2.9534 0.0000 -2.9533", "2.9534 2.9534 0.0000"], "supercell_matrices": {"64 sites": [[-2, -4, -2], [-2, 0, 2], [-2, 0, -2]]}}, "run_times": ["r²SCAN relaxation, force constants and local modes, in VASP, in the small cell, on a 2×2×2 k-mesh (63 atoms): 10,247 s on 32 vCPUs (AMD EPYC).", "r²SCAN relaxation and displacements, in VASP, in the small cell (63 atoms): 908 s on 16 vCPUs (AMD EPYC).", "HSE06 relaxation and displacements, in VASP, in the small cell (63 atoms): 3,055 s on 32 vCPUs (Intel Xeon).", "PBEsol relaxation and displacements, in VASP, in the small cell (63 atoms): 721 s on 16 vCPUs (AMD EPYC).", "RPBE relaxation and displacements, in VASP, in the small cell (63 atoms): 618 s on 16 vCPUs (AMD EPYC).", "r²SCAN single point at another spin, in VASP, in the small cell (63 atoms): 311 s on 16 vCPUs (AMD EPYC)."]}